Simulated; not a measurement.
{"series": "Wet etching by water, helped by NH₃, with 3 further water molecules: Si(OSiH₃)–OSiH₃, with OH or F on the centre", "what_changes": "the number of F groups on the centre", "about": "These values are gathered from the members' own records, and the series may have further members that aren't given here. A pair of members is compared in the methods that have both. The methods disagree on it if two put it in opposite orders, each by more than any stated margin, and it's otherwise too close to tell if one is within that margin. Signs are counted likewise. A percentage is null where the mean size is within the margin. Agreement between methods doesn't show that they're right.", "quantities": [{"quantity": "the free-energy barrier at 25 °C, in kJ/mol, as the largest rise from the separate reactants, their complex or an intermediate", "methods_and_checks": ["Each cluster is a free molecule, whose name gives the bond that breaks after a dash, or as atoms 1 and 2 of its SMILES, and one step's rate isn't a film's etch rate. The functionals' values are def2-TZVPD single points by PySCF 2.15.1, in SMD water unless another continuum is named, on B3LYP-D4's structures, which a learned potential proposed, and with B3LYP-D4's vibrations. Any CCSD(T) is Psi4 1.11's DLPNO, with MP2's correction to the basis limit and ωB97M-V's solvation. The separate reactants are the cluster alone, and the etchant with its waters, each at 1 mol/L but for water, which is pure. Every method's barrier is along the path whose top is the lowest found by ωB97M-V, though it may start from a minimum beside that path, and every method's highest free energy is on that same path, which needn't be the lowest by the other methods. These calculations missed their check against measurements. ωB97M-V's barriers are 13 kJ/mol (17%) off on average for molecules in water, and order 49 of 53 clearly different pairs rightly, but its differences are about as far off as the measured ones are large. Against films' etch rates it's 27 kJ/mol (30%) off for Si, Ge and their compounds, and 44 (54%) too low for metals' oxides. It orders only 24 of 35 clear pairs of films rightly, and wrongly makes nitride faster than silica in dilute HF, and Ge slower than Si in H₂O₂.", "Water's own path also runs in such a bath, so a barrier above water's doesn't mean that this etchant slows the step."], "members": [{"member": "Si(OSiH₃)(OH)₂–OSiH₃", "note": "Associative.", "ωB97M-V": 67.5, "PBE0-D3(BJ)": 64.7, "r²SCAN-D4": 58.0, "LC-ωPBE-D3(BJ)": 69.1, "ωB97M-V in C-PCM": 70.3}, {"member": "Si(OSiH₃)(OH)F–OSiH₃", "note": "Associative.", "ωB97M-V": 48.1, "PBE0-D3(BJ)": 50.2, "r²SCAN-D4": 45.0, "LC-ωPBE-D3(BJ)": 49.5, "ωB97M-V in C-PCM": 53.5}, {"member": "Si(OSiH₃)F₂–OSiH₃", "note": "Associative.", "ωB97M-V": 58.9, "PBE0-D3(BJ)": 54.5, "r²SCAN-D4": 51.9, "LC-ωPBE-D3(BJ)": 58.4, "ωB97M-V in C-PCM": 58.6}], "agreement": {"margin": 4.0, "all methods": {"on_each_member's_sign": {"agree": 3, "disagree": 0}, "on_each_pair's_order": {"agree": 3, "disagree": 0}}, "PBE0-D3(BJ) against ωB97M-V": {"on_each_member's_sign": {"agree": 3, "disagree": 0}, "on_each_pair's_order": {"agree": 3, "disagree": 0}, "mean_difference": -1.7, "mean_absolute_difference_as_percent_of_the_mean_size": 5.3, "mean_absolute_difference_in_changes_between_members_as_percent_of_their_mean_size": 33.5}, "r²SCAN-D4 against ωB97M-V": {"on_each_member's_sign": {"agree": 3, "disagree": 0}, "on_each_pair's_order": {"agree": 3, "disagree": 0}, "mean_difference": -6.53, "mean_absolute_difference_as_percent_of_the_mean_size": 11.2, "mean_absolute_difference_in_changes_between_members_as_percent_of_their_mean_size": 33.0}, "LC-ωPBE-D3(BJ) against ωB97M-V": {"on_each_member's_sign": {"agree": 3, "disagree": 0}, "on_each_pair's_order": {"agree": 3, "disagree": 0}, "mean_difference": 0.833, "mean_absolute_difference_as_percent_of_the_mean_size": 2.0, "mean_absolute_difference_in_changes_between_members_as_percent_of_their_mean_size": 10.8}, "ωB97M-V in C-PCM against ωB97M-V": {"on_each_member's_sign": {"agree": 3, "disagree": 0}, "on_each_pair's_order": {"agree": 3, "disagree": 0}, "mean_difference": 2.63, "mean_absolute_difference_as_percent_of_the_mean_size": 4.9, "mean_absolute_difference_in_changes_between_members_as_percent_of_their_mean_size": 29.4}}}, {"quantity": "the path's highest free energy above the separate reactants at 25 °C, in kJ/mol", "methods_and_checks": ["Each cluster is a free molecule, whose name gives the bond that breaks after a dash, or as atoms 1 and 2 of its SMILES, and one step's rate isn't a film's etch rate. The functionals' values are def2-TZVPD single points by PySCF 2.15.1, in SMD water unless another continuum is named, on B3LYP-D4's structures, which a learned potential proposed, and with B3LYP-D4's vibrations. Any CCSD(T) is Psi4 1.11's DLPNO, with MP2's correction to the basis limit and ωB97M-V's solvation. The separate reactants are the cluster alone, and the etchant with its waters, each at 1 mol/L but for water, which is pure. Every method's barrier is along the path whose top is the lowest found by ωB97M-V, though it may start from a minimum beside that path, and every method's highest free energy is on that same path, which needn't be the lowest by the other methods. These calculations missed their check against measurements. ωB97M-V's barriers are 13 kJ/mol (17%) off on average for molecules in water, and order 49 of 53 clearly different pairs rightly, but its differences are about as far off as the measured ones are large. Against films' etch rates it's 27 kJ/mol (30%) off for Si, Ge and their compounds, and 44 (54%) too low for metals' oxides. It orders only 24 of 35 clear pairs of films rightly, and wrongly makes nitride faster than silica in dilute HF, and Ge slower than Si in H₂O₂.", "Water's own path also runs in such a bath, so a barrier above water's doesn't mean that this etchant slows the step."], "members": [{"member": "Si(OSiH₃)(OH)₂–OSiH₃", "ωB97M-V": 67.5, "PBE0-D3(BJ)": 64.7, "r²SCAN-D4": 57.4, "LC-ωPBE-D3(BJ)": 69.1, "ωB97M-V in C-PCM": 70.3}, {"member": "Si(OSiH₃)(OH)F–OSiH₃", "ωB97M-V": 48.1, "PBE0-D3(BJ)": 46.8, "r²SCAN-D4": 39.0, "LC-ωPBE-D3(BJ)": 49.5, "ωB97M-V in C-PCM": 53.5}, {"member": "Si(OSiH₃)F₂–OSiH₃", "ωB97M-V": 42.9, "PBE0-D3(BJ)": 42.7, "r²SCAN-D4": 35.9, "LC-ωPBE-D3(BJ)": 43.2, "ωB97M-V in C-PCM": 50.1}], "agreement": {"margin": 4.0, "all methods": {"on_each_member's_sign": {"agree": 3, "disagree": 0}, "on_each_pair's_order": {"agree": 2, "disagree": 0, "too_close_to_tell": 1}}, "PBE0-D3(BJ) against ωB97M-V": {"on_each_member's_sign": {"agree": 3, "disagree": 0}, "on_each_pair's_order": {"agree": 3, "disagree": 0}, "mean_difference": -1.43, "mean_absolute_difference_as_percent_of_the_mean_size": 2.7, "mean_absolute_difference_in_changes_between_members_as_percent_of_their_mean_size": 10.6}, "r²SCAN-D4 against ωB97M-V": {"on_each_member's_sign": {"agree": 3, "disagree": 0}, "on_each_pair's_order": {"agree": 2, "disagree": 0, "too_close_to_tell": 1}, "mean_difference": -8.73, "mean_absolute_difference_as_percent_of_the_mean_size": 16.5, "mean_absolute_difference_in_changes_between_members_as_percent_of_their_mean_size": 12.6}, "LC-ωPBE-D3(BJ) against ωB97M-V": {"on_each_member's_sign": {"agree": 3, "disagree": 0}, "on_each_pair's_order": {"agree": 3, "disagree": 0}, "mean_difference": 1.1, "mean_absolute_difference_as_percent_of_the_mean_size": 2.1, "mean_absolute_difference_in_changes_between_members_as_percent_of_their_mean_size": 5.3}, "ωB97M-V in C-PCM against ωB97M-V": {"on_each_member's_sign": {"agree": 3, "disagree": 0}, "on_each_pair's_order": {"agree": 2, "disagree": 0, "too_close_to_tell": 1}, "mean_difference": 5.13, "mean_absolute_difference_as_percent_of_the_mean_size": 9.7, "mean_absolute_difference_in_changes_between_members_as_percent_of_their_mean_size": 17.9}}}]}